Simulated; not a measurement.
{"property": "migration barrier, by several methods", "host": "InGaAs2", "host_structure": "ordered zinc-blende", "defect": "interstitial He", "charge": 0, "unpaired_electrons": 0, "definition": "The highest point of the lowest path that was found on which the guest can travel without end in at least one direction, counted from the defect's lowest form (a form is a relaxed local minimum), at a fixed charge and spin. As for diffusion in equilibrium, the path needn't pass through that form, though a guest that starts there has to get out of it first. The guest may take a host atom's site while that atom stays beside it (within 3.3 Å for the lowest form, unless the path has a lower one, and about 4.7 Å on the way, or 0.3 Å more in the larger cell). It leaves out the energy to form the defect, and any trapping at others. That path is r²SCAN's, for travel within the (0 0 1) plane. Only this charge was tried. It needn't be the stable one at a given Fermi level.", "in_every_method": "The structures are r²SCAN's, in fixed supercells on the host's r²SCAN lattice, and the other methods' values are at those. A method shares the doubts of those that it builds on. There is no zero-point, thermal or spin–orbit term, and the two functionals have no added dispersion term. The values are for supercells with no spin polarisation, and a state with opposite moments on two parts of the defect can be lower.", "check_against_measurements": "The measured barriers were of guests and vacancies, mostly in silicon, all under 2.1 eV, and none of a halogen. RPA+ and CCSD(T) came no nearer than r²SCAN. The search can miss a lower form or path, which no later method would mend, and a measured barrier can include trapping or be along a harder direction.", "methods": [{"method": "r²SCAN", "program": "dft", "how": "Plane-wave PAW DFT, on the host's r²SCAN lattice, with the supercell fixed and all atoms free. Forms were relaxed from many starts and joined by climbing-image elastic bands, in r²SCAN at 420 eV, in 64 sites with 2×2×2 k-points. The search then went on from its low forms and hops in 144 sites with one mean-value k-point. In all it took 75 relaxations and 25 bands in r²SCAN. r²SCAN's barrier is from single points on the deciding structures, at 520 eV with 2×2×2 k-points. Those runs were made earlier, and aren't among the times below.", "known_error": "It missed 20 measured barriers in covalent semiconductors by 0.11 eV on average (at worst 0.75 too low).", "barrier_eV": 0.48}, {"method": "HSE06", "program": "dft", "how": "r²SCAN's value, plus the change from r²SCAN to HSE06 in self-consistent single points, in 64 sites at 520 eV with 2×2×2 k-points.", "known_error": "It missed 20 measured barriers in covalent semiconductors by 0.14 eV on average (at worst 0.76 too low).", "barrier_eV": 0.47}, {"method": "RPA+ on r²SCAN's orbitals", "program": "dft", "how": "r²SCAN's value, plus the change from r²SCAN to exact exchange with random-phase correlation and a local short-range correction, evaluated once on r²SCAN's orbitals. That is for the whole cell of 64 sites at 500 eV, without the cores' correlation, at the one k-point (½, ½, 0).", "known_error": "It missed 19 measured barriers in covalent semiconductors by 0.11 eV on average (at worst 0.78 too low). Another k-point moved its change by up to 0.24 eV in a test with a small gap, and by 0.03 or less in four others.", "barrier_eV": 0.49, "each_run_with_its_scf": ["35.3 minutes on 32 vCPUs, with 27 GiB", "41.4 minutes on 32 vCPUs, with 27 GiB"]}, {"method": "RPA+ on HSE06's orbitals", "program": "dft", "how": "HSE06's value, plus the change from HSE06 to exact exchange with random-phase correlation and a local short-range correction, evaluated once on HSE06's orbitals. That is for the whole cell of 64 sites at 500 eV, without the cores' correlation, at the one k-point (½, ½, 0).", "known_error": "It missed 20 measured barriers in covalent semiconductors by 0.11 eV on average (at worst 0.77 too low). Other k-points moved its change by up to 0.05 eV in five hops in Si and Ge.", "doubts": ["Some of these results are doubtful; see the notes after them."], "barrier_eV": 0.49, "each_run_with_its_scf": ["53.2 minutes on 60 vCPUs, with 49 GiB", "66.0 minutes on 60 vCPUs, with 49 GiB"], "notes_on_the_results": {"doubts": ["The program warned of gap_may_close, as given below."]}}, {"method": "CCSD(T) embedded in RPA+", "program": "dft", "how": "The value in RPA+ on HSE06's orbitals, plus the change when coupled cluster with singles, doubles and perturbative triples replaces it for a region around the defect, in the same cell and at the same k-point. It keeps about 8 to 11 virtual natural orbitals for each occupied one, with an MP2 correction for more. The rest of the crystal stays in RPA+.", "known_error": "It missed 20 measured barriers in covalent semiconductors by 0.11 eV on average (at worst 0.73 too low). A larger region or more virtual orbitals moved it by up to 0.03 eV in five simple closed-shell hops.", "why_null": "It wasn't run, since a region of whole shells, with all the nearest neighbours of the atoms that change, would have over about 48 occupied orbitals, the limit that was set for these machines' memory.", "barrier_eV": null}], "warnings_in_those_runs": {"gap_may_close": "In an SCF for embedding: The band gap may be spurious or overestimated because this calculation uses exact exchange with too few k-points."}, "structures": {"about": "r²SCAN's places in the smaller cell, in Å, of the atoms near the change, at the minimum and then at the saddle, where like atoms are paired by nearness. The saddle needn't lie beside the minimum, so the arrows needn't show a single hop, and an atom's periodic image may be nearer to the guest than the place that is shown.", "unit_cell_ang": [[4.153, 0.0, 0.0], [0.0, 4.153, 0.0], [0.0, 0.0, 5.924]], "supercell_ang": [[0.0, 0.0, 11.847], [8.305, 8.305, 5.924], [-8.305, 8.305, -5.924]], "atoms": ["He 0.00 0.00 0.00 → 1.06 0.00 0.74", "Ga 2.10 0.00 -1.52 → 2.12 0.00 -1.54", "In 0.00 -2.14 1.50 → -0.01 -2.16 1.51", "In 0.00 2.14 1.50 → -0.01 2.16 1.51", "As 2.07 -2.09 -0.13 → 2.07 -2.15 -0.17", "As 2.07 2.08 -0.13 → 2.07 2.15 -0.17", "Ga -2.10 0.00 -1.53 → -2.05 0.00 -1.49", "As 0.00 0.00 3.05 → -0.06 0.00 3.09", "As 0.00 0.00 -2.88 → 0.02 0.00 -2.86", "As -2.07 -2.09 -0.13 → -2.06 -2.08 -0.13", "As -2.08 2.08 -0.13 → -2.06 2.08 -0.13"]}, "run_times": ["r²SCAN single point, in the DFT code, 2 runs (65 atoms): 37 to 40 s each on 16 vCPUs (AMD EPYC).", "HSE06 single point, in the DFT code, 2 runs (65 atoms): 378 to 380 s each on 16 vCPUs (AMD EPYC).", "RPA+ single point on r²SCAN's orbitals, in the DFT code, 2 runs (65 atoms): 2,121 to 2,483 s each on 32 vCPUs (AMD EPYC).", "RPA+ single point on HSE06's orbitals, in the DFT code, with no result, 2 runs (65 atoms): 1,058 to 1,093 s each on 32 vCPUs (AMD EPYC).", "RPA+ single point on HSE06's orbitals, in the DFT code, 2 runs (65 atoms): 3,191 to 3,960 s each on 60 vCPUs (Intel Xeon)."]}